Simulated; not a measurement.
{"property": "cleavage with guests", "host": "Ru", "host_structure": "hcp", "plane": "(0 0 0 1)", "guest": "Cr on Ru sites", "coverage": "3.95 per nm², which is 1 in 4 of the plane's own cells", "series": ["The cleavage of hcp Ru on (0 0 0 1), with guests on Ru sites, 1 in 4 cells", "The cleavage of hcp Ru on (0 0 0 1), with Cr on Ru sites"], "definition": "The guests lie in an ordered sheet at the cut. The work of separation is the energy to part the crystal at a cut, per unit area, and so is the sum of the two new faces' energies. The rigid one moves the two sides apart with no atom relaxed, and the traction is its slope with the opening. The relaxed work's change for each guest is the guest's energy on the new face less that in the crystal, which is the segregation energy in Rice and Wang's theory of embrittlement. A negative one weakens the crystal. The number of guests is fixed, as in a fast fracture, and every cell is neutral. The relaxed work takes them from their lowest form in the crystal to their lowest on a face, and the rigid one parts the crystal as it has relaxed around them. The rigid values are those of one cut. The cut one layer further along, or one that leaves the guests on the other half, can be weaker. Other defects of the same atoms in the crystal, such as an interstitial guest beside a vacancy, weren't searched, and may be lower. The z axis is the plane's normal, so a slab's upper face is (0 0 0 1).", "method": "r²SCAN in VASP 6.6.1 (a patched build), on 32 sites that are 17.0 Å thick, in a cell of 5.41 × 5.41 Å at 60°, with about 12.5 Å of vacuum once they're apart. The learned potential PET-MAD ranked the plane's cuts, of which r²SCAN's lowest was taken, and searched the clean faces for a reconstruction in this cell. It then relaxed the guest from the faces' outermost Ru sites, and from each sort of Ru site in the crystal, in 22 relaxations. r²SCAN relaxed the lowest forms, and every value and structure here is DFT's. In the crystal the plane's lattice and the cell's lean were held, and its height relaxed on the coarser mesh, so the traction at no opening isn't quite zero. The guest started from 10.5 and 3.5 μB, which VASP spreads over all its valence electrons, so that its d shell gets under half. In the guest's relaxations, the host's own atoms were given moments only on a face whose clean form has some. Proposed forms in which a layer peels off, or a whole dense plane of a clean face slides onto other sites, were left out, since in a metastable crystal they begin another phase. The slab's middle, with 8 of its atoms, was held as in the crystal. The rest was relaxed on 25 k-points, and the energy is on 75 k-points, with Methfessel–Paxton smearing of 0.16 eV and, where its faces differ, a dipole correction. A relaxation had that only if the slab has a gap and its two vacuum levels differ by over 1 eV. The closed cell has the same points in the plane, and its cut was opened by lengthening its third vector, with fewer points along that as it opens, which can move the curve's tail by up to 3% of the work. All values are from plane waves to 600 eV and the PAW datasets Ru_sv_GW and Cr_sv_GW. Stresses were corrected for the basis's Pulay stress. Moments, parallel on each face, were tried on any d elements among the atoms that lose bonds. A magnetic state is given if it's over 4 meV lower, so where moments are just setting in, a traction can be too high by a few per cent of the peak. PBEsol, RPBE and r²SCAN+rVV10 repeated the key energies, and the traction at r²SCAN's peak, as single points on its structures, strained to their own lattices, but for r²SCAN+rVV10, which is on r²SCAN's. The other functionals had the starting moments of r²SCAN's magnetic states, and tried no others. Bader's charges are from critic2. Neighbours are listed out to 3.22 Å, or to 1.22 times the nearest one's distance if that is more, and gaps are those on the k-mesh. There is no spin–orbit coupling, zero-point motion or temperature.", "known_errors": "On the cases calculated so far, the main method missed its check against published measurements, most of them taken from abstracts or at second hand: against solutes' measured enthalpies of segregation to elements' surfaces, the sign was right in 63 of 69. The size was off by 85% (0.33 eV) at the median of 30, and typically 1.7 times the measured one, and the order was right in 87% of the pairs whose measurements differ by over 30%. In a few tests, a finer k-mesh, a thicker slab or single points in a second code, our DFT code, moved a guest's change in the relaxed work by about 0.01 eV, or under 1% of its cell's work. A harder search of 9 random cases moved none by over 0.01 eV. Those forms are included, but a face, or a guest on a site, may have a lower one too. The changes in the rigid work and the traction depend far more on the guest's form, and on how it lies to the cut: with N in AlN, two equally low forms give the first as 0.0 and −1.0 eV. ", "doubts": ["Some of these results are doubtful; see the notes after them."], "change_in_the_relaxed_work_eV_per_guest": {"r2SCAN": -0.23, "PBEsol": 0.2, "RPBE": 0.06, "r2SCAN+rVV10": -0.24}, "agreement_on_that_change": "The methods disagree on the sign. They span 0.44 eV, or 241% of their mean size.", "change_in_the_relaxed_work_percent": {"r2SCAN": -2.5, "PBEsol": 2.1, "RPBE": 0.7, "r2SCAN+rVV10": -2.3}, "change_in_the_rigid_work_eV_per_guest": {"r2SCAN": -0.3, "PBEsol": 0.14, "RPBE": 0.0, "r2SCAN+rVV10": -0.33}, "change_in_the_peak_traction_percent": {"r2SCAN": -4.9, "PBEsol": 0.0, "RPBE": -2.4, "r2SCAN+rVV10": -4.8}, "agreement_on_the_traction's_change": "A method is within 1.5 percentage points of zero, so the sign is unsure. The methods span 4.9 percentage points, or 162% of their mean size.", "relaxed_work_of_separation_J_per_m2": {"with_guests": {"r2SCAN": 5.6, "PBEsol": 6.25, "RPBE": 4.9, "r2SCAN+rVV10": 6.38}, "clean": {"r2SCAN": 5.74, "PBEsol": 6.12, "RPBE": 4.87, "r2SCAN+rVV10": 6.53}}, "peak_traction_GPa": {"with_guests": {"r2SCAN": 37.7, "PBEsol": 42.1, "RPBE": 34.1, "r2SCAN+rVV10": 40.0}, "clean": {"r2SCAN": 39.6, "PBEsol": 42.1, "RPBE": 34.9, "r2SCAN+rVV10": 42.0}}, "cut": {"bonds_broken_in_the_cell": "12 Ru–Ru of 2.64 Å", "outermost_atoms": "4 Ru on both faces", "gap_between_its_atomic_planes_ang": 2.13}, "perfect_crystal_r2SCAN": {"space_group": "P6_3/mmc (194)", "conventional_cell_to_which_the_indices_refer": {"a_ang": 2.704, "c_ang": 4.26, "gamma": 120.0}, "atoms": [{"element": "Ru", "neighbours_ang": "6 Ru at 2.641, 6 Ru at 2.704", "bader_charge_e": 0.0}]}, "guest_in_the_crystal_r2SCAN": {"distance_from_the_cut's_middle_ang": 1.06, "neighbours_ang": "6 Ru at 2.631, 6 Ru at 2.704", "bader_charge_e": 0.85, "moment_muB": 2.01, "expansion_along_the_normal_on_the_coarser_mesh_ang": -0.06, "that_on_the_finer_mesh_estimated_from_its_remaining_stress_ang": 0.0, "starts_on_the_coarser_mesh": [{"start": "one of the search's, from 10.5 μB on the guest", "ended": "as the one given"}, {"start": "one of the search's, from 3.5 μB on the guest", "energy_eV": 0.0}], "structure": {"cell_ang": [[5.408, 0.0, 0.0], [2.704, 4.684, 0.0], [0.0, 0.0, 16.977]], "atoms_ang": ["Ru -1.352 -0.775 1.060", "Ru -1.352 0.781 3.174", "Ru -1.352 -0.780 5.305", "Ru -1.352 0.781 7.428", "Ru -1.352 -0.780 9.550", "Ru -1.352 0.781 11.681", "Ru -1.352 -0.775 13.795", "Ru -0.004 1.559 1.060", "Ru -0.004 3.125 3.186", "Ru -0.001 1.561 5.305", "Ru -0.001 3.123 7.428", "Ru -0.001 1.561 9.550", "Ru -0.004 3.125 11.669", "Ru -0.004 1.559 13.795", "Ru -0.008 3.127 15.916", "Ru 1.352 -0.781 1.056", "Ru 1.352 0.776 3.186", "Ru 1.352 -0.781 5.301", "Ru 1.352 0.779 7.428", "Ru 1.352 -0.781 9.554", "Ru 1.352 0.776 11.669", "Ru 1.352 -0.781 13.799", "Ru 1.352 0.771 15.916", "Ru 2.709 1.559 1.060", "Ru 2.708 3.125 3.186", "Ru 2.705 1.561 5.305", "Ru 2.706 3.123 7.428", "Ru 2.705 1.561 9.550", "Ru 2.708 3.125 11.669", "Ru 2.709 1.559 13.795", "Ru 2.713 3.127 15.916", "Cr -1.352 0.781 15.916"]}}, "guest_on_a_face_r2SCAN": {"face": "upper", "height_over_the_host's_outermost_atom_ang": 0.07, "neighbours_ang": "3 Ru at 2.631, 6 Ru at 2.705", "bader_charge_e": 0.77, "moment_muB": 2.86, "work_function_eV": {"upper_face": 4.82, "lower_face": 4.98}, "moment_muB_per_cell": 1.64, "starts_on_the_coarser_mesh": [{"start": "one of the search's, from 10.5 μB on the guest", "ended": "as the one given"}, {"start": "one of the search's, from 3.5 μB on the guest", "energy_eV": 0.0}], "structure": {"cell_ang": [[5.408, 0.0, 0.0], [2.704, 4.684, 0.0], [0.0, 0.0, 27.4]], "atoms_ang": ["Ru -1.351 -0.782 6.338", "Ru -1.351 0.780 8.386", "Ru -1.351 -0.780 10.518", "Ru -1.351 0.780 12.641", "Ru -1.351 -0.781 14.771", "Ru -1.351 0.780 16.897", "Ru -1.351 -0.769 19.019", "Ru 0.003 1.562 6.338", "Ru 0.001 3.122 8.380", "Ru 0.000 1.561 10.518", "Ru 0.001 3.122 12.641", "Ru 0.001 1.561 14.771", "Ru -0.005 3.126 16.885", "Ru -0.009 1.555 19.019", "Ru 0.013 3.115 21.072", "Ru 1.353 -0.781 6.344", "Ru 1.353 0.781 8.380", "Ru 1.353 -0.781 10.518", "Ru 1.353 0.780 12.641", "Ru 1.353 -0.781 14.771", "Ru 1.353 0.774 16.885", "Ru 1.353 -0.781 19.027", "Ru 1.353 0.795 21.072", "Ru 2.704 1.562 6.338", "Ru 2.705 3.122 8.380", "Ru 2.706 1.561 10.518", "Ru 2.705 3.122 12.641", "Ru 2.705 1.561 14.771", "Ru 2.711 3.126 16.885", "Ru 2.716 1.555 19.019", "Ru 2.693 3.115 21.072", "Cr -1.351 0.780 21.145"]}}, "clean_slab_r2SCAN": {"work_function_eV": 4.99, "largest_move_from_the_crystal's_sites_ang": 0.09}, "rigid_opening_with_guests_r2SCAN": {"columns": ["opening_ang", "energy_J_per_m2", "traction_GPa", "largest_moment_muB"], "rows": ["0 | 0.0 | -1.5 | 2.01", "0.25 | 0.436 | 30.4 | 2.38", "0.45 | 1.124 | 37.1 | 2.54", "0.55 | 1.497 | 37.7 | 2.6", "0.65 | 1.87 | 37.2 | 2.64", "0.9 | 2.754 | 33.2 | 2.71", "1.4 | 4.118 | 21.4 | 2.78", "2.2 | 5.209 | 7.74 | 2.84", "apart | 5.727 | – | 2.86"]}, "rigid_opening_clean_r2SCAN": {"columns": ["opening_ang", "energy_J_per_m2", "traction_GPa"], "rows": ["0 | 0.0 | 0.15", "0.25 | 0.514 | 33.9", "0.45 | 1.261 | 39.5", "0.5 | 1.456 | 39.6", "0.65 | 2.04 | 38.6", "0.9 | 2.95 | 34.0", "1.4 | 4.334 | 21.6", "2.2 | 5.421 | 7.57", "apart | 5.916 | –"]}, "notes_on_the_results": {"doubts": ["From either of two starts, a single point for PBEsol's value kept under half the moments of the state that it repeats, so it may be another magnetic state's.", "From either of two starts, a single point for RPBE's value kept under half the moments of the state that it repeats, so it may be another magnetic state's.", "r²SCAN gave the host's atoms at the faces moments of up to 0.54 μB, though the crystal isn't a magnet. It tends to overstate metals' magnetism."]}, "run_times": ["r²SCAN relaxation of the crystal, in VASP (2 atoms): 491 s on 16 vCPUs (AMD EPYC).", "a search of cuts and their faces on the learned potential PET-MAD (8 atoms): 147 s on 16 vCPUs (AMD EPYC).", "r²SCAN relaxation of a slab, in VASP (8 atoms): 353 s on 16 vCPUs (AMD EPYC).", "r²SCAN trial of moments, in VASP (8 atoms): 485 s on 16 vCPUs (AMD EPYC).", "r²SCAN relaxation of a slab, from a shake, in VASP (8 atoms): 817 s on 16 vCPUs (AMD EPYC).", "a search of faces in a wider cell on the learned potential PET-MAD (32 atoms): 318 s on 16 vCPUs (AMD EPYC).", "r²SCAN relaxation of a slab, in VASP, 3 runs (32 atoms): 569 to 4,427 s each on 32 vCPUs (AMD EPYC).", "r²SCAN trial of moments, in VASP (32 atoms): 3,075 s on 32 vCPUs (AMD EPYC).", "r²SCAN relaxation of a slab, from a shake, in VASP (32 atoms): 7,187 s on 32 vCPUs (AMD EPYC).", "a search of a guest's sites on the learned potential PET-MAD (32 atoms): 84 s on 16 vCPUs (AMD EPYC).", "r²SCAN single point of the closed cell, in VASP, 3 runs (32 atoms): 388 to 2,024 s each on 32 vCPUs (AMD EPYC, Intel Xeon).", "r²SCAN single point of a slab, in VASP, 4 runs (32 atoms): 1,122 to 4,463 s each on 32 vCPUs (AMD EPYC, Intel Xeon).", "r²SCAN single point of a partly opened cut, in VASP, 14 runs (32 atoms): 675 to 4,802 s each on 32 vCPUs (AMD EPYC, Intel Xeon).", "PBEsol relaxation of the crystal, in VASP (2 atoms): 73 s on 16 vCPUs (AMD EPYC).", "PBEsol single point of the closed cell, in VASP, 3 runs (32 atoms): 603 to 2,376 s each on 32 vCPUs (AMD EPYC).", "PBEsol single point of a slab, in VASP, 6 runs (32 atoms): 513 to 3,003 s each on 32 vCPUs (AMD EPYC).", "PBEsol single point of a partly opened cut, in VASP, 3 runs (32 atoms): 635 to 3,165 s each on 32 vCPUs (AMD EPYC, Intel Xeon).", "RPBE relaxation of the crystal, in VASP (2 atoms): 80 s on 16 vCPUs (AMD EPYC).", "RPBE single point of the closed cell, in VASP, 3 runs (32 atoms): 591 to 3,535 s each on 32 vCPUs (AMD EPYC).", "RPBE single point of a slab, in VASP, 4 runs (32 atoms): 513 to 2,569 s each on 32 vCPUs (AMD EPYC).", "RPBE single point of a partly opened cut, in VASP, 2 runs (32 atoms): 788 to 2,388 s each on 32 vCPUs (AMD EPYC).", "r²SCAN+rVV10 single point of the closed cell, in VASP, 2 runs (32 atoms): 766 to 2,362 s each on 32 vCPUs (AMD EPYC).", "r²SCAN+rVV10 single point of a slab, in VASP, 4 runs (32 atoms): 769 to 3,720 s each on 32 vCPUs (AMD EPYC).", "r²SCAN+rVV10 single point of a partly opened cut, in VASP, 2 runs (32 atoms): 1,291 to 3,344 s each on 32 vCPUs (AMD EPYC, Intel Xeon).", "r²SCAN relaxation of the crystal with its guest, in VASP, 2 runs (32 atoms): 1,970 to 2,815 s each on 32 vCPUs (AMD EPYC, Intel Xeon)."]}